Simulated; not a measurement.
{"property": "energy of a planar fault", "host": "AlN", "host_structure": "wurtzite", "fault": "inversion domain boundary of the type IDB* on (1 0 -1 0)", "condition": "10×10²⁰ free electrons per cm³", "series": ["The inversion domain boundary of the type IDB* on (1 0 -1 0) in wurtzite AlN, by free carriers"], "definition": "The energy is the excess over the perfect crystal, for each unit of the fault's area. The two elements change places across the boundary, and one side is shifted by c/2, so that as built no like atoms bond. The carriers have a uniform background of opposite charge in place of dopants, in the neutral crystal's lattice. The smearing weakens their binding, and a deep level can draw only on the carriers of this short cell.", "method": "r²SCAN, with plane waves and PAW, in a periodic cell of 88 atoms with no vacuum, and two boundaries in its 59 Å. Its structure was searched for in the unstrained neutral crystal. The learned potential PET-MAD relaxed 4 shaken starts, and 4 in cells doubled in the plane. r²SCAN relaxed the ideal structure, the potential's lowest and a shake of the best, with the atoms and the cell's third vector free. No atom was added or removed. The best was then shaken and relaxed again with the free carriers, so a quite different form that this favours would be missed. The plane waves faded out smoothly about a cutoff of 510 eV, with Gaussian smearing of 0.1 eV, and energies are taken to zero width. It was relaxed on 16×10×1 k-points, and its energy is on 33×20×2. The DFT code's search for lower electronic states ran on each final structure, on the coarser mesh, and included magnetic ones. HSE06, PBEsol and LDA repeated it as single points on r²SCAN's structures, at 480, 480 and 480 eV. The structures were scaled by 1.002 for PBEsol and 0.994 for LDA, which brings the pure host to that functional's own volume. HSE06 took the coarser mesh, and its energies add r²SCAN's change from that to the finer one. There is no spin–orbit coupling, and no vibration or temperature. Neighbours are listed out to 2.30 Å, or to 1.22 times the nearest one's distance if that is more.", "known_errors": "Boundaries of this sort haven't been checked against measurements. Cells half as long again moved 14 faults' energies by 1.2 mJ/m² (0.5%) on average, and at most by 9 (2.5%). A search with about three times the starts changed none of 19 boundaries drawn at random. The effect of strain or of carriers hasn't been checked against measurements.", "fault_energy_mJ_per_m2": {"r2SCAN": 237, "HSE06": 235, "PBEsol": 246, "LDA": 262}, "agreement": "The methods agree on the sign. They span 27, or 11% of their mean size.", "at_the_fault_r2SCAN": {"energy_for_each_cell_of_the_plane_meV": 228.6, "area_of_that_cell_ang2": 15.47, "on_the_coarser_mesh_mJ_per_m2": 237, "expansion_along_the_normal_ang": 0.033, "nearest_inequivalent_atoms": [{"element": "Al", "height_ang": -4.5, "neighbours_ang": "3 N at 1.888, 1 N at 1.901", "bader_charge_e": 2.5}, {"element": "N", "height_ang": -4.5, "neighbours_ang": "3 Al at 1.888, 1 Al at 1.901", "bader_charge_e": -2.52}, {"element": "Al", "height_ang": -3.61, "neighbours_ang": "2 N at 1.888, 2 N at 1.896", "bader_charge_e": 2.5}, {"element": "N", "height_ang": -3.6, "neighbours_ang": "2 Al at 1.887, 2 Al at 1.897", "bader_charge_e": -2.52}, {"element": "N", "height_ang": -1.81, "neighbours_ang": "2 Al at 1.874, 1 Al at 1.889, 1 Al at 1.894", "bader_charge_e": -2.53}, {"element": "Al", "height_ang": -1.8, "neighbours_ang": "2 N at 1.870, 1 N at 1.889, 1 N at 1.896", "bader_charge_e": 2.5}, {"element": "Al", "height_ang": -0.94, "neighbours_ang": "2 N at 1.874, 1 N at 1.885, 1 N at 1.920", "bader_charge_e": 2.5}, {"element": "N", "height_ang": -0.94, "neighbours_ang": "2 Al at 1.870, 1 Al at 1.885, 1 Al at 1.920", "bader_charge_e": -2.52}]}, "perfect_crystal_r2SCAN": {"space_group": "P6_3mc (186)", "unstrained_cell_to_which_the_indices_refer": {"a_ang": 3.107, "b_ang": 3.107, "c_ang": 4.979, "alpha": 90.0, "beta": 90.0, "gamma": 120.0}, "bulk_modulus_at_fixed_shape_and_sites_GPa": 211, "unstrained_gap_eV": 4.91, "atoms": [{"element": "Al", "neighbours_ang": "3 N at 1.888, 1 N at 1.899", "bader_charge_e": 2.5}, {"element": "N", "neighbours_ang": "3 Al at 1.888, 1 Al at 1.899", "bader_charge_e": -2.52}]}, "structure_r2SCAN": {"space_group": "Pnnm (58)", "cell_ang": [[3.107, 0.0, 0.0], [0.0, 4.979, 0.0], [0.0, 0.0, 59.264]], "atoms_ang": ["Al 0.000 -0.040 0.865", "N 0.000 3.039 0.865", "Al 1.554 2.449 1.762", "N 1.554 0.550 1.762", "Al 1.554 -0.040 3.556", "N 1.554 3.039 3.556", "Al 0.000 2.449 4.453", "N 0.000 0.549 4.453", "Al 0.000 -0.040 6.248", "N 0.000 3.040 6.247", "Al 1.554 2.450 7.143", "N 1.554 0.550 7.144", "Al 1.554 -0.040 8.940", "N 1.554 3.038 8.938", "Al 0.000 2.446 9.833", "N 0.000 0.548 9.834", "Al 0.000 -0.039 11.638", "N 0.000 3.051 11.627", "Al 1.554 2.467 12.497", "N 1.554 0.547 12.498", "N 1.554 2.551 14.380", "Al 1.554 0.631 14.381", "N 0.000 0.046 15.251", "Al 0.000 3.137 15.240", "N 0.000 2.550 17.044", "Al 0.000 0.652 17.045", "N 1.554 0.059 17.940", "Al 1.554 3.138 17.938", "N 1.554 2.547 19.734", "Al 1.554 0.648 19.735", "N 0.000 0.058 20.631", "Al 0.000 3.137 20.630", "N 0.000 2.548 22.425", "Al 0.000 0.649 22.425", "N 1.554 0.059 23.322", "Al 1.554 3.138 23.322", "N 1.554 2.548 25.116", "Al 1.554 0.648 25.116", "N 0.000 0.058 26.013", "Al 0.000 3.138 26.013", "N 0.000 2.548 27.807", "Al 0.000 0.648 27.807", "N 1.554 0.058 28.704", "Al 1.554 3.138 28.704", "N 1.554 2.548 30.498", "Al 1.554 0.648 30.497", "N 0.000 0.058 31.395", "Al 0.000 3.138 31.394", "N 0.000 2.548 33.188", "Al 0.000 0.649 33.188", "N 1.554 0.059 34.085", "Al 1.554 3.138 34.086", "N 1.554 2.547 35.879", "Al 1.554 0.648 35.880", "N 0.000 0.058 36.776", "Al 0.000 3.137 36.776", "N 0.000 2.549 38.570", "Al 0.000 0.648 38.572", "N 1.554 0.060 39.466", "Al 1.554 3.142 39.465", "N 1.554 2.536 41.260", "Al 1.554 0.647 41.270", "N 0.000 0.061 42.130", "Al 0.000 3.120 42.129", "Al 0.000 -0.023 44.013", "N 0.000 3.036 44.012", "Al 1.554 2.451 44.873", "N 1.554 0.562 44.883", "Al 1.554 -0.044 46.677", "N 1.554 3.037 46.676", "Al 0.000 2.449 47.571", "N 0.000 0.549 47.572", "Al 0.000 -0.040 49.367", "N 0.000 3.040 49.366", "Al 1.554 2.450 50.262", "N 1.554 0.550 50.263", "Al 1.554 -0.041 52.057", "N 1.554 3.039 52.057", "Al 0.000 2.449 52.954", "N 0.000 0.550 52.954", "Al 0.000 -0.040 54.748", "N 0.000 3.039 54.748", "Al 1.554 2.449 55.645", "N 1.554 0.550 55.645", "Al 1.554 -0.040 57.439", "N 1.554 3.039 57.439", "Al 0.000 2.449 58.336", "N 0.000 0.550 58.336"]}, "notes_on_the_results": {"doubts": ["In HSE06 the DFT code warned of excitonic_instability. That is a numerical caution on a cell with little or no gap, and not a finding."]}, "run_times": ["r²SCAN relaxation of the perfect crystal, in the DFT code (4 atoms): 10 s on 8 vCPUs (AMD EPYC).", "a search of a boundary's structures on the learned potential PET-MAD (88 atoms): 56 s on 16 vCPUs (AMD EPYC).", "r²SCAN relaxation of a fault, with single points of it and of the perfect crystal, in the DFT code (88 atoms): 711 s on 16 vCPUs (AMD EPYC).", "r²SCAN relaxation of a fault under its strain or carriers, with single points of it and of the perfect crystal, in the DFT code, in which at least one calculation stopped for want of memory (88 atoms): 1,693 s on 16 vCPUs (AMD EPYC).", "HSE06 single points on r²SCAN's structures, in the DFT code (88 atoms): 1,591 s on 32 vCPUs (AMD EPYC).", "PBEsol search for the perfect crystal's volume, in the DFT code (4 atoms): 4 s on 8 vCPUs (AMD EPYC).", "PBEsol single points on r²SCAN's structures, in the DFT code, 2 runs (88 atoms): 221 to 272 s each on 32 vCPUs (AMD EPYC, Intel Xeon).", "LDA search for the perfect crystal's volume, in the DFT code (4 atoms): 4 s on 8 vCPUs (AMD EPYC).", "LDA single points on r²SCAN's structures, in the DFT code, 2 runs (88 atoms): 266 to 284 s each on 32 vCPUs (Intel Xeon)."]}